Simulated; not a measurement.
{"film": "amorphous In–Ga–Zn oxide (In:Ga:Zn = 2:1:1)", "defect": "an added H₂ molecule", "series": "H₂ molecules in amorphous In–Ga–Zn oxide (In:Ga:Zn = 2:1:1), from site to site", "method": "Plane-wave PAW DFT in our DFT code, at the one k-point (¼, ¼, ¼) and at the film's own fixed lattice. r²SCAN found the structures, with the middle of a smooth cutoff at 330 eV in the searches and then at 540 eV. HSE06, DD-PBE0 and HISS are single points at those structures, at 510 eV. DD-PBE0 has 1/ε∞ = 0.267 of exact exchange, by the film's calculated ε∞, and HISS is a double range-separated hybrid. An even number of electrons was relaxed without spin, and then tested for a lower magnetic state in r²SCAN, but in the hybrids only at saddles with a narrow gap. \"HSE06, relaxed\" is no single point, but has each structure converged again in HSE06. At each charge DFT relaxed starting structures about the site, and for a full shell that stayed there a learned potential proposed more. The lowest form at the site was taken, which needn't be the lowest in the cell. Where hops were searched, it then settled, step by step, into any lower minimum that it reaches with its electrons kept, either over less than 0.2 eV or, if that minimum is no hop away, by a way no higher than its lowest hop. Values are for the settled form unless they say otherwise. Only intact H₂ was searched, and a split pair may lie lower. Its turning is treated as a harmonic vibration, which is crude in a wide void. A hop moves an O or H by over 1.5 Å to another site, or changes what an H is bonded to. It keeps any trapped electrons at every minimum and saddle on its way, and in r²SCAN has a barrier back of at least 0.15 eV. Its barrier is r²SCAN's highest saddle over the start, with no zero-point energy or correction for images. Where it has several, those within 0.1 eV of that one were tested too, and some lower ones, as where its prefactor is large. Its rate adds the waiting time over any of them that lengthens the wait by a quarter or more in some method. An untested one may still be the slowest. A rate is along that one way, and counts no time in any minimum but the start. A hop's end may fall further. A single hop may be undone, so these aren't the activation energies of diffusion. Climbing-image nudged elastic bands (NEBs) ran towards the likeliest neighbouring minima. A saddle was sought at each hump, and any that converged was relaxed down both sides, until saddles, or NEBs with no hump, joined the two ends, or a few rounds had run. The lowest hops found are given, with each sort of end in turn. Rates are from harmonic transition-state theory with quantum modes and no thermal expansion, times Skodje and Truhlar's tunnelling factor for a parabolic barrier. A prefactor is one saddle's rate divided by exp(−barrier/kT), so it includes the zero-point energy, which the barrier leaves out. Every method's rate has r²SCAN's prefactor, in which any other mode within 15 cm⁻¹ of zero counts as 15. The modes are the whole cell's, at the lower cutoff. Structures and charges are r²SCAN's. In, Ga and Zn count as bonded to O within 2.65, 2.35 and 2.5 Å, and to H within 2.45, 2.2 and 2.25. A bond to O is broken or made if it passes that by 0.15 Å on both sides. Coordinates are in Å from the O, the vacant site, the H or the middle of two H.", "film's_making": "The film is modelled by 8 cubic, periodic and stoichiometric cells of 171 atoms, with no surface and no hydrogen of their own. A learned potential cooled each from a melt, at 10 K/ps from 1,900 to 700 K, at no pressure. r²SCAN relaxed the cells to zero pressure, though a cube keeps a shear stress of about 1 GPa, and aged them: it put a vacancy (neutral, and +2) or a proton at each O, or a hydride beside each metal atom, relaxed, undid that and relaxed again, and kept any form that was over 0.04 eV lower with no O–O or metal–metal bond. A wider search can still find lower ones. A sputtered or ALD film isn't made so, and its structure may differ.", "known_errors": "At 34 sites r²SCAN's search was repeated with twice the effort and another seed. Of their 50 lowest barriers, 37 stayed within 0.05 eV. The rest moved by a median of 24%, and three several-fold, mostly as the defect began in another form. At the full cutoff and with opposite finite differences, 12 hops' r²SCAN prefactors moved by 0.08 of a decade (root mean square; 20%), but the harmonic approximation itself wasn't tested. Converged again in cells eight times as large, in r²SCAN at the lower cutoff, 61 barriers moved by 0.10 eV (root mean square; 12% of their mean), and most where the defect rearranges the film widely. Nine more had saddles whose filled level lay over r²SCAN's conduction edge or within 0.3 eV of it, and at least four of those ionised. Even with their electrons kept at the defect, the nine fell by 25% on average (17% in HSE06 at those structures), and two by over 75%. At the same structures, 31 r²SCAN barriers differed in VASP by 0.05 eV (root mean square; 6%). Against the RPA at the same structures, 36 barriers of defects with H were on average 12% lower in r²SCAN, and 7 to 8% in HSE06 and DD-PBE0, while HISS's scattered by 12%. For 24 of bare vacancies, the root mean square difference was 5% in HSE06 and DD-PBE0, 10% in r²SCAN and 14% in HISS.", "lab_check": "We found no measured barrier or rate that is known to be this defect's, so these values are unchecked. Models of films' anneals and transistors' drift that were built on like calculations have missed their tests against measurements.", "cell": {"atoms": "In36 Ga18 Zn18 O99", "side_Å": 13.0, "film's_density_g/cm³": 6.1}, "site": "cell 4, site 163, an O that was chosen beside its cell's widest void", "charges": [{"charge": "0", "start": {"hydrogen_is": "one H on metal and a hydroxyl", "hydrogen": [{"nearest_O_Å": 0.981, "next_O_Å": 2.02, "between_those_O_Å": 2.98, "nearest_O's_metals": "Zn at 2.02 Å (5 O), In at 2.19 Å (6 O), In at 2.56 Å (5 O)", "other_H_Å": 2.287, "Bader_charge_e": 0.61}, {"nearest_O_Å": 2.593, "its_metals": "In at 1.75 Å (4 O)", "other_H_Å": 2.287, "Bader_charge_e": -0.39}]}, "search": "66 relaxations at neighbouring places, 35 NEBs and 44 saddles", "ionising": "It can give electrons to the conduction band, as it becomes two hydroxyls. In r²SCAN the lowest such way found has its top 1.42 eV over the start. That is only an upper bound, and has no rate, since the band lies well over its true edge at this k-point.", "hops": [{"hop": "the proton moves to another O", "saddles_on_the_way": 1, "places_move,_whichever_atoms_take_them,_by_Å": {"the hydroxyl's O": 3.04, "the proton": 2.12, "the hydride": 0.27}, "film's_change": {"furthest_move": "O by 0.60 Å", "move_over_0.5_Å": "1 O", "bonds_broken": "1 Zn–O", "bonds_made": "1 Zn–O"}, "saddle": {"its_unstable_mode_moves_most": "H", "hydrogen": [{"nearest_O_Å": 1.225, "next_O_Å": 1.29, "between_those_O_Å": 2.51, "nearest_O's_metals": "Ga at 1.95 Å (5 O), In at 2.28 Å (6 O), In at 2.31 Å (4 O)", "other_H_Å": 2.484, "Bader_charge_e": 0.61}, {"nearest_O_Å": 2.523, "its_metals": "In at 1.75 Å (4 O)", "other_H_Å": 2.484, "Bader_charge_e": -0.38}], "atoms_within_3.5_Å_of_the_moving_H_xyz": "H 0.00 0.00 0.00; O -0.04 0.94 -0.78; O -0.20 -0.98 0.82; H -0.20 -1.68 -1.82; In -1.39 -0.42 -2.07; Ga -1.43 2.17 -0.17; Zn -1.00 -0.13 2.42; O -1.33 1.90 1.69; In 1.62 -2.13 1.06; O -2.66 0.99 -1.03; O 2.95 -1.19 -0.31; O 2.95 1.75 0.43; In 0.34 2.26 -2.60", "imaginary_wavenumber_cm⁻¹": 1220}, "end": {"hydrogen_is": "one H on metal and a hydroxyl", "hydrogen": [{"nearest_O_Å": 0.983, "next_O_Å": 1.94, "between_those_O_Å": 2.87, "nearest_O's_metals": "Ga at 1.96 Å (5 O), In at 2.16 Å (6 O)", "other_H_Å": 3.276, "Bader_charge_e": 0.62}, {"nearest_O_Å": 2.606, "its_metals": "In at 1.72 Å (3 O)", "other_H_Å": 3.276, "Bader_charge_e": -0.34}]}, "end_over_the_start_eV": {"r²SCAN": -0.27, "HSE06": -0.26, "DD-PBE0": -0.26, "HISS": -0.27}, "barrier_eV": {"r²SCAN": 0.48, "HSE06": 0.56, "DD-PBE0": 0.58, "HISS": 0.7}, "barrier's_range_across_methods": {"eV": 0.22, "percent_of_their_mean": 38}, "repeats": [{"method": "Exact exchange with RPA correlation in our DFT code, on r²SCAN's orbitals, with a screening cutoff of 200 eV and at the same k-point and structures. The program warns of so coarse a mesh, but in one InGaZnO₄ cell a 2×2×2 one moved a level and two barriers by under 0.01 eV (about 1% of a barrier).", "barrier_eV": 0.62}], "zero-point_change_eV": -0.16, "rates": {"100 °C": {"prefactor_THz": 5400.0, "log10_of_the_rate_per_second": {"r²SCAN": 9.2, "HSE06": 8.2, "DD-PBE0": 7.9, "HISS": 6.3}, "range_in_decades": 2.9, "H's_rate_over_D's": 7.1}, "250 °C": {"prefactor_THz": 910.0, "log10_of_the_rate_per_second": {"r²SCAN": 10.3, "HSE06": 9.6, "DD-PBE0": 9.4, "HISS": 8.2}, "range_in_decades": 2.1, "H's_rate_over_D's": 3.6}, "400 °C": {"prefactor_THz": 400.0, "log10_of_the_rate_per_second": {"r²SCAN": 11.0, "HSE06": 10.4, "DD-PBE0": 10.3, "HISS": 9.4}, "range_in_decades": 1.6, "H's_rate_over_D's": 2.7}}, "notes": ["At the end, relaxing in HSE06 led to another structure, with a move of 0.7 Å, so that has no value."]}, {"hop": "the proton moves to another O", "saddles_on_the_way": 2, "places_move,_whichever_atoms_take_them,_by_Å": {"the hydroxyl's O": 3.24, "the proton": 2.85, "the hydride": 0.17}, "film's_change": {"furthest_move": "O by 0.67 Å", "move_over_0.5_Å": "2 O", "bonds_broken": "1 Zn–O", "bonds_made": "1 Zn–O"}, "saddle": {"its_unstable_mode_moves_most": "H", "hydrogen": [{"nearest_O_Å": 2.28, "its_metals": "In at 1.94 Å (5 O)", "other_H_Å": 0.905, "Bader_charge_e": -0.34}, {"nearest_O_Å": 1.376, "next_O_Å": 2.58, "between_those_O_Å": 3.09, "nearest_O's_metals": "In at 2.08 Å (5 O), In at 2.10 Å (6 O), In at 2.14 Å (6 O)", "other_H_Å": 0.905, "Bader_charge_e": 0.36}], "atoms_within_3.5_Å_of_the_moving_H_xyz": "H 0.00 0.00 0.00; H 0.55 0.65 -0.32; O -0.74 -1.04 0.52; In -0.35 2.14 -1.18; O 0.84 0.98 2.23; O -1.95 0.83 -1.53; In -0.16 -0.84 2.51; In 0.47 -2.69 -0.10; In -2.70 -0.51 -0.03; O 0.35 -1.96 -2.08; O 1.50 -1.87 1.62; O 2.76 -0.80 -1.15; O 0.19 0.42 -3.07; Ga -1.30 -0.76 -2.79; Ga 1.71 -0.63 -2.66; O -2.94 1.00 1.43; O -2.41 -1.83 -1.73", "imaginary_wavenumber_cm⁻¹": 582}, "end": {"hydrogen_is": "one H on metal and a hydroxyl", "hydrogen": [{"nearest_O_Å": 2.581, "its_metals": "In at 1.76 Å (4 O)", "other_H_Å": 1.591, "Bader_charge_e": -0.4}, {"nearest_O_Å": 0.993, "next_O_Å": 2.61, "between_those_O_Å": 3.02, "nearest_O's_metals": "In at 2.14 Å (5 O), In at 2.15 Å (6 O), In at 2.24 Å (6 O)", "other_H_Å": 1.591, "Bader_charge_e": 0.58}]}, "end_over_the_start_eV": {"r²SCAN": 0.64, "HSE06": 0.65, "DD-PBE0": 0.65, "HISS": 0.69}, "barrier_eV": {"r²SCAN": 0.99, "HSE06": 1.12, "DD-PBE0": 1.14, "HISS": 1.23}, "barrier's_range_across_methods": {"eV": 0.24, "percent_of_their_mean": 21}, "zero-point_change_eV": -0.09, "rates": {"100 °C": {"prefactor_THz": 49.0, "log10_of_the_rate_per_second": {"r²SCAN": 0.3, "HSE06": -1.4, "DD-PBE0": -1.7, "HISS": -2.9}, "range_in_decades": 3.2, "H's_rate_over_D's": 2.8}, "250 °C": {"prefactor_THz": 20.0, "log10_of_the_rate_per_second": {"r²SCAN": 3.7, "HSE06": 2.5, "DD-PBE0": 2.4, "HISS": 1.5}, "range_in_decades": 2.3, "H's_rate_over_D's": 2.2}, "400 °C": {"prefactor_THz": 13.0, "log10_of_the_rate_per_second": {"r²SCAN": 5.7, "HSE06": 4.7, "DD-PBE0": 4.6, "HISS": 3.9}, "range_in_decades": 1.8, "H's_rate_over_D's": 1.9}}}, {"hop": "from one H on metal and a hydroxyl to H₂", "saddles_on_the_way": 1, "H_moves_Å": [2.66, 4.65], "film's_change": {"furthest_move": "Zn by 0.91 Å", "move_over_0.5_Å": "1 Zn and 1 O", "bonds_broken": "2 Zn–O", "bonds_made": "1 In–O and 1 Zn–O"}, "saddle": {"its_unstable_mode_moves_most": "H", "hydrogen": [{"nearest_O_Å": 2.059, "its_metals": "Zn at 2.04 Å (4 O)", "other_H_Å": 0.751, "Bader_charge_e": -0.02}, {"nearest_O_Å": 2.106, "its_metals": "Zn at 2.20 Å (4 O)", "other_H_Å": 0.751, "Bader_charge_e": 0.0}], "atoms_within_3.5_Å_of_the_moving_H_xyz": "H 0.00 0.00 0.00; H 0.61 0.12 -0.42; O -1.75 -0.60 -1.01; Zn -1.54 1.27 -0.91; Zn 1.88 0.73 1.07; O 2.46 -0.72 -0.08; O 0.15 0.77 2.58; O -1.64 2.16 0.81; O -0.15 1.81 -2.27; In 1.43 -2.54 0.25; Ga -1.67 0.98 2.23; O 1.58 2.54 0.28; O 1.16 -2.00 2.20; O -2.57 -0.69 1.98; In -1.21 -2.22 -2.23; O 0.54 -3.05 -1.51", "imaginary_wavenumber_cm⁻¹": 134}, "end": {"hydrogen_is": "H₂", "hydrogen": [{"nearest_O_Å": 2.325, "its_metals": "Zn at 2.19 Å (3 O)", "other_H_Å": 0.757, "Bader_charge_e": -0.06}, {"nearest_O_Å": 2.012, "its_metals": "Zn at 2.15 Å (3 O)", "other_H_Å": 0.757, "Bader_charge_e": 0.05}]}, "end_over_the_start_eV": {"r²SCAN": 1.0, "HSE06": 1.05, "DD-PBE0": 1.05, "HISS": 1.0}, "barrier_eV": {"r²SCAN": 1.21, "HSE06": 1.25, "DD-PBE0": 1.24, "HISS": 1.19}, "barrier's_range_across_methods": {"eV": 0.06, "percent_of_their_mean": 5}, "zero-point_change_eV": -0.05, "rates": {"100 °C": {"prefactor_THz": 55.0, "log10_of_the_rate_per_second": {"r²SCAN": -2.5, "HSE06": -3.1, "DD-PBE0": -3.0, "HISS": -2.3}, "range_in_decades": 0.8, "H's_rate_over_D's": 1.8}, "250 °C": {"prefactor_THz": 44.0, "log10_of_the_rate_per_second": {"r²SCAN": 2.0, "HSE06": 1.7, "DD-PBE0": 1.7, "HISS": 2.2}, "range_in_decades": 0.6, "H's_rate_over_D's": 1.4}, "400 °C": {"prefactor_THz": 41.0, "log10_of_the_rate_per_second": {"r²SCAN": 4.6, "HSE06": 4.3, "DD-PBE0": 4.3, "HISS": 4.7}, "range_in_decades": 0.4, "H's_rate_over_D's": 1.3}}}], "notes": ["At the start, relaxing in HSE06 led to another structure, with a move of 0.6 Å, so that has no value."]}], "note_on_the_runs": "A run of rough relaxations has up to four, with the time of all and the steps of the longest.", "run_times": ["rough r²SCAN relaxations of a search, in our DFT code, 18 runs (173 atoms): 107 to 640 s each on 8 vCPUs (AMD EPYC, Intel Xeon).", "rough r²SCAN bands, with their saddles and descents, in our DFT code, 35 runs (173 atoms): 216 to 3,367 s each on 8 vCPUs (AMD EPYC, Intel Xeon).", "r²SCAN saddle search and single point, in our DFT code, 4 runs (173 atoms): 284 to 339 s each on 8 vCPUs (AMD EPYC).", "single points in HSE06, DD-PBE0, HISS, with the search for lower states, in our DFT code, 6 runs (173 atoms): 39 to 55 s each on one H200.", "HSE06 saddle search and single point, in our DFT code (173 atoms): 39 s on one H100.", "r²SCAN relaxation and single point, in our DFT code, 3 runs (173 atoms): 237 to 270 s each on 8 vCPUs (AMD EPYC).", "HSE06 relaxation and single point, in our DFT code, 3 runs (173 atoms): 22 to 29 s each on one H200.", "the whole cell's rough r²SCAN force constants, by finite differences, in our DFT code, 3 runs (173 atoms): 200 to 220 s each on one H200.", "HSE06 saddle search and single point, in our DFT code, 2 runs (173 atoms): 27 to 35 s each on one H200.", "the whole cell's rough r²SCAN force constants, by finite differences, in our DFT code (173 atoms): 232 s on one H100.", "single point with r²SCAN, then the RPA, in our DFT code, 2 runs (173 atoms): 88 to 94 s each on one H200."]}